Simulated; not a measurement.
{"material": "F-43m AlSb(110) on Aea2 Si₂CN₄(100)", "family": "junctions of semiconductors and insulators", "design": {"substrate": "Si2CN4", "film": "AlSb", "fit": 1}, "method": "One abrupt interface between two stoichiometric slabs in vacuum, at 0 K, with the film strained to the substrate. Indices are on the axes of each space group's standard setting. Each crystal was relaxed beforehand in r²SCAN+rVV10 in VASP. The learned potential PET-MAD ranked its faces and endings, and with D3 chose the arrangement, and but for magnetic metals and some other magnets set the film's thinning and inner displacements and each slab's far face, which DFT holds as they are. r²SCAN+rVV10 in our DFT code (PAW, 480 eV, dipole correction) relaxed up to 6 Å on each side of the interface, and the same atoms of each slab alone, for up to three pairs of endings. The values are those of the pair with the highest work of separation less the cost of its two cuts, which is the potential's less what the bare slabs gain in DFT. Band edges are those of the unstrained bulk crystals in HSE06, plus any spin–orbit shift from r²SCAN in VASP, lined up by the atoms' potentials in each slab's middle, and followed to the interface along any field there.", "check_against_measurements": {"summary": "The valence offsets were compared with published measurements on 103 pairs, whatever face was measured, and the conduction offsets on 40, many of them derived from measured gaps. They were 0.91 and 0.93 eV off (root mean square). Half of the valence offsets were within 0.38 eV, but 19 missed by over 1 eV, and the worst by 3.9 eV. Sorted afterwards, those with a face that is said to be made neutral by a partly filled plane, or with a warning of a field, did no better than predicting no change, and those with a gap of over 6 eV were about 1.2 eV off. The work and the dipole are unchecked. About a fifth of the library was added after this comparison: most of its magnets, ordered alloys and semimetals, every crystal of over 24 atoms, and those with Pr, Nd or a noble gas.", "properties": {"valence offset": {"bar": "missed, with a mean error in a change of 0.92 eV, against a bar of 0.35 and 1.76 for predicting no change", "least_change_taken_as_resolved": "0.95 eV"}, "conduction offset": {"bar": "missed, with a mean error in a change of 0.70 eV, against a bar of 0.35 and 1.42 for predicting no change", "least_change_taken_as_resolved": "0.95 eV"}}}, "known_limit": "Our DFT code often warns that a k-mesh, which is shifted off Γ, lacks the crystal's symmetry. For 107 bulk crystals with that warning, the HSE06 gaps were within 0.1 eV of VASP's. Its effect on the slabs is untested.", "warnings": ["Nothing tests how far the two crystals would react in time, or whether this interface could be grown. Other faces, endings or oxygen contents can give very different values."], "substrate": {"formula": "Si2CN4", "space_group": "Aea2", "lattice_lengths_A": [5.447, 13.937, 4.835], "face": "(100)", "cells_in_the_ending": 1, "outer_planes_before_relaxing": "SiN, CN₂ at 0.7 Å, SiN at 1.3 Å, SiN at 2.8 Å", "on_the_relaxed_bare_face": "each element's outermost atom lies at a depth of 0.0 Å for N, 0.4 Å for C and 0.5 Å for Si", "hse06_gap_eV": 5.77, "r2scan_rvv10_gap_without_spin_orbit_coupling_eV": 4.9, "spin_orbit_coupling_included": false, "bare_ionisation_energy_eV": 7.69, "bare_electron_affinity_eV": 1.92}, "film": {"formula": "AlSb", "space_group": "F-43m", "lattice_lengths_A": [6.165, 6.165, 6.165], "face": "(110)", "cells_in_the_ending": 1, "outer_planes_before_relaxing": "AlSb, AlSb at 2.2 Å", "on_the_relaxed_bare_face": "each element's outermost atom lies at a depth of 0.0 Å for Sb and 0.8 Å for Al", "note": "The lattice lengths are the unstrained crystal's, and the bare levels the strained film's.", "hse06_gap_eV": 1.55, "r2scan_rvv10_gap_without_spin_orbit_coupling_eV": 1.45, "spin_orbit_coupling_included": true, "bare_ionisation_energy_eV": 4.92, "bare_electron_affinity_eV": 3.36}, "fit": "4 cells of AlSb(110) on 3 of Si₂CN₄(100), with [1-12] along [011], in 101.1 Å² and 235 atoms; the film is strained by −2.1% and −4.0% in the plane and +2.3% along its normal", "values": {"valence_offset_eV": 1.75, "conduction_offset_eV": -2.47, "work_of_separation_J_per_m2": 0.97, "shortest_distance_across_A": 1.85, "interface_dipole_eV": -1.02, "alignment": "straddling (type I), with the lower conduction edge in AlSb and the higher valence edge in AlSb"}, "standard_errors": {}, "definitions": {"valence_offset_eV": "The film's valence edge less the substrate's.", "conduction_offset_eV": "The film's conduction edge less the substrate's.", "work_of_separation_J_per_m2": "The energy to part the interface into two relaxed slabs, with the film still strained.", "shortest_distance_across_A": "The shortest distance between an atom of the substrate and one of the film.", "interface_dipole_eV": "How far joining raises the film's levels against the substrate's, from where a common vacuum level puts them."}, "search": ["the learned potential PET-MAD, with D3's dispersion, relaxed 32 placings, and has a work of separation of 0.95 J/m² for this one", "Si₂CN₄ ends, before relaxing and in one cell of its face, in SiN, CN₂ at 0.7 Å, SiN at 1.3 Å, SiN at 2.8 Å", "AlSb ends, before relaxing and in one cell of its face, in AlSb, AlSb at 2.2 Å"], "other_endings": [], "bonding": "shortest distance across 1.85 Å (Al–N, the film's atom first); contacts within 1.17 times their covalent radii and 0.7 Å of both atoms' shortest: Al–N 2.0 per nm² at 1.85–1.91 Å, Sb–N 1.0 per nm² at 2.05 Å, Al–Si 1.0 per nm² at 2.41 Å, Sb–Si 2.0 per nm² at 2.54–2.68 Å", "structure": {"cell_A": [[-2.418, 6.968, 0.0], [-12.088, -6.968, 0.0], [0.0, 0.0, 56.0]], "symbols": "N Si N C N Si N N Si N C N Si N N Si N C N Si N N Si N C N Si N N Si N C N Si N N Si N C N Si N N Si N C N Si N N Si N C N Si N N Si N C N Si N N Si N C N Si N N Si N C N Si N N Si N C N Si N N Si N C N Si N N Si N C N Si N N Si N C N Si N N Si N C N Si N N Si N C N Si N N Si N C N Si N N Si N C N Si N N Si N C N Si N N Si N C N Si N Al Sb Al Sb Al Sb Al Sb Al Sb Al Sb Al Sb Al Sb Al Sb Al Sb Al Sb Al Sb Al Sb Al Sb Al Sb Al Sb Al Sb Al Sb Al Sb Al Sb Al Sb Al Sb Al Sb Al Sb Al Sb Al Sb Al Sb Al Sb Al Sb Al Sb Al Sb Al Sb Al Sb Al Sb Al Sb Al Sb Al Sb Al Sb Al Sb Al Sb Al Sb Al Sb Al Sb Al Sb", "substrate_atoms": 147, "positions_from_the_learned_potential_A": [[-5.57, 2.68, 6.99], [-7.06, 2.33, 7.49], [-7.78, 0.84, 7.42], [-7.54, -0.37, 7.45], [-4.99, 5.42, 7.48], [-4.86, 3.79, 8.01], [-8.01, 3.5, 8.28], [-5.57, 3.74, 9.62], [-7.25, 4.1, 9.74], [-5.11, -1.2, 9.93], [-5.05, -0.04, 10.23], [-5.06, 1.13, 10.51], [-4.83, 2.79, 10.85], [-8.0, 3.19, 11.01], [-5.57, 3.17, 12.36], [-7.25, 2.82, 12.52], [-7.53, 1.2, 12.9], [-7.5, -0.0, 13.04], [-2.69, -1.2, 13.18], [-4.83, 4.15, 13.57], [-5.57, -3.17, 13.72], [-5.57, 3.8, 15.09], [-7.25, 4.15, 15.24], [-5.11, -1.2, 15.62], [-5.08, -0.0, 15.77], [-5.11, 1.2, 15.91], [-4.83, 2.82, 16.29], [-7.99, 3.17, 16.45], [-5.57, 3.17, 17.81], [-7.25, 2.82, 17.96], [-7.53, 1.2, 18.35], [-7.5, -0.0, 18.49], [-2.69, -1.2, 18.63], [-4.83, 4.15, 19.01], [-5.57, -3.17, 19.17], [-5.56, 3.8, 20.55], [-7.24, 4.13, 20.69], [-5.08, -1.23, 21.13], [-5.09, -0.03, 21.14], [-5.18, 1.17, 21.16], [-4.86, 2.73, 21.71], [-7.99, 3.14, 21.89], [-5.58, 2.96, 23.3], [-7.27, 2.62, 23.37], [-7.51, 0.92, 23.36], [-7.4, -0.27, 23.48], [-4.35, 5.35, 23.8], [-4.51, 3.78, 24.44], [-8.16, 3.37, 24.67], [-12.82, -4.29, 6.99], [-2.22, 2.33, 7.49], [-2.95, 0.84, 7.42], [-2.7, -0.37, 7.45], [-12.24, -1.54, 7.48], [-12.11, -3.18, 8.01], [-3.17, 3.5, 8.28], [-12.83, -3.23, 9.62], [-2.42, 4.1, 9.74], [-2.69, 5.76, 9.93], [-0.22, -0.04, 10.23], [-12.32, -5.84, 10.51], [-12.08, -4.18, 10.85], [-3.16, 3.19, 11.01], [-12.82, -3.8, 12.36], [-2.41, 2.82, 12.52], [-2.69, 1.2, 12.9], [-2.66, 0.0, 13.04], [-12.36, -1.2, 13.18], [-12.08, -2.82, 13.57], [-3.15, 3.8, 13.72], [-12.82, -3.17, 15.09], [-2.41, 4.15, 15.24], [-2.69, 5.77, 15.62], [-0.24, -0.0, 15.77], [-12.36, -5.77, 15.91], [-12.08, -4.15, 16.29], [-3.15, 3.17, 16.45], [-12.82, -3.8, 17.81], [-2.41, 2.82, 17.96], [-2.69, 1.2, 18.35], [-2.66, 0.0, 18.49], [-12.36, -1.2, 18.63], [-12.08, -2.82, 19.01], [-3.15, 3.8, 19.17], [-12.83, -3.21, 20.52], [-2.42, 4.06, 20.71], [-2.67, 5.66, 21.18], [-0.21, -0.11, 21.06], [-12.31, -5.88, 20.94], [-12.06, -4.33, 21.57], [-3.17, 3.01, 21.87], [-12.78, -4.19, 23.13], [-2.35, 2.33, 23.24], [-2.55, 0.63, 23.18], [-2.25, -0.49, 23.51], [-11.97, -1.56, 23.96], [-12.06, -3.22, 24.41], [-3.01, 2.97, 24.7], [-7.99, -4.29, 6.99], [-9.48, -4.64, 7.49], [-12.62, 0.84, 7.42], [-12.38, -0.37, 7.45], [-7.4, -1.54, 7.48], [-7.27, -3.18, 8.01], [-10.42, -3.47, 8.28], [-7.99, -3.23, 9.62], [-9.67, -2.87, 9.74], [-9.94, -1.2, 9.93], [-9.89, -0.04, 10.23], [-9.9, 1.13, 10.51], [-9.67, 2.79, 10.85], [-10.42, -3.78, 11.01], [-7.99, -3.8, 12.36], [-9.66, -4.15, 12.52], [-12.36, 1.2, 12.9], [-12.33, -0.0, 13.04], [-7.53, -1.2, 13.18], [-7.25, -2.82, 13.57], [-10.41, -3.17, 13.72], [-7.99, -3.17, 15.09], [-9.66, -2.82, 15.24], [-9.94, -1.2, 15.62], [-9.91, 0.0, 15.77], [-9.94, 1.2, 15.91], [-7.25, -4.15, 16.29], [-10.41, -3.8, 16.45], [-7.99, -3.8, 17.81], [-9.66, -4.15, 17.96], [-12.36, 1.2, 18.35], [-12.33, -0.0, 18.49], [-7.53, -1.2, 18.63], [-7.25, -2.82, 19.01], [-10.41, -3.17, 19.17], [-7.98, -3.2, 20.52], [-9.66, -2.89, 20.69], [-9.95, -1.3, 21.19], [-9.86, -0.1, 21.12], [-9.82, 1.1, 21.04], [-9.64, 2.68, 21.62], [-10.4, -3.98, 21.79], [-8.02, -4.13, 23.15], [-9.68, -4.56, 23.25], [-12.3, 0.73, 23.31], [-12.14, -0.42, 23.65], [-7.33, -1.47, 23.56], [-7.28, -3.02, 24.24], [-10.44, -3.81, 24.6], [-9.84, -0.69, 48.15], [-7.6, 0.34, 49.01], [-6.67, -0.38, 46.6], [-6.6, -3.02, 46.43], [-10.25, -0.41, 44.23], [-7.78, 0.44, 44.29], [-6.64, -0.39, 42.04], [-6.59, -3.02, 42.04], [-10.27, -0.39, 39.81], [-7.8, 0.47, 39.81], [-6.64, -0.39, 37.58], [-6.59, -3.02, 37.58], [-10.27, -0.39, 35.35], [-7.8, 0.47, 35.35], [-6.64, -0.39, 33.12], [-6.59, -3.02, 33.12], [-10.3, -0.46, 30.89], [-7.86, 0.47, 30.98], [-6.64, -0.4, 28.84], [-6.58, -3.03, 28.66], [-9.58, -0.46, 26.83], [-7.24, 0.46, 26.49], [-7.42, 2.8, 48.15], [-5.18, 3.82, 49.01], [-4.26, 3.1, 46.6], [-4.19, 0.46, 46.43], [-7.83, 3.07, 44.23], [-5.36, 3.93, 44.29], [-4.22, 3.09, 42.04], [-4.17, 0.47, 42.04], [-7.85, 3.09, 39.81], [-5.38, 3.95, 39.81], [-4.22, 3.09, 37.58], [-4.17, 0.47, 37.58], [-7.85, 3.09, 35.35], [-5.38, 3.95, 35.35], [-4.22, 3.09, 33.12], [-4.17, 0.47, 33.12], [-7.86, 3.09, 30.9], [-5.42, 4.01, 30.98], [-4.2, 3.18, 28.81], [-4.2, 0.57, 28.88], [-7.78, 3.01, 26.45], [-5.5, 4.15, 26.74], [-2.58, -0.69, 48.15], [-0.35, 0.34, 49.01], [-13.93, -0.38, 46.6], [-1.77, 3.95, 46.43], [-3.0, -0.41, 44.23], [-0.52, 0.44, 44.29], [-13.89, -0.39, 42.04], [-1.75, 3.95, 42.04], [-3.01, -0.39, 39.81], [-0.54, 0.47, 39.81], [-13.89, -0.39, 37.58], [-1.75, 3.95, 37.58], [-3.01, -0.39, 35.35], [-0.54, 0.47, 35.35], [-13.89, -0.39, 33.12], [-1.75, 3.95, 33.12], [-2.92, -0.34, 30.98], [-0.46, 0.5, 30.86], [-14.04, -0.28, 28.48], [-1.77, 4.05, 28.54], [-2.55, -0.31, 27.08], [-0.37, 0.62, 26.17], [-12.25, -4.17, 48.15], [-10.02, -3.15, 49.01], [-9.09, -3.87, 46.6], [-11.44, 0.46, 46.43], [-12.67, -3.89, 44.23], [-10.19, -3.04, 44.29], [-9.06, -3.88, 42.04], [-11.42, 0.47, 42.04], [-12.68, -3.88, 39.81], [-10.21, -3.02, 39.81], [-9.06, -3.88, 37.58], [-11.42, 0.47, 37.58], [-12.68, -3.88, 35.35], [-10.21, -3.02, 35.35], [-9.06, -3.88, 33.12], [-11.42, 0.47, 33.12], [-12.72, -3.84, 30.8], [-10.2, -3.09, 30.8], [-8.97, -4.06, 28.6], [-11.42, 0.29, 28.57], [-1.64, 3.04, 26.03], [-9.24, -3.02, 26.05]], "relaxed_positions_A": [[-5.57, 2.68, 6.99], [-7.06, 2.33, 7.49], [-7.78, 0.84, 7.42], [-7.54, -0.37, 7.45], [-4.99, 5.42, 7.48], [-4.86, 3.79, 8.01], [-8.01, 3.5, 8.28], [-5.57, 3.74, 9.62], [-7.25, 4.1, 9.74], [-5.11, -1.2, 9.93], [-5.05, -0.04, 10.23], [-5.06, 1.13, 10.51], [-4.83, 2.79, 10.85], [-8.0, 3.19, 11.01], [-5.57, 3.17, 12.36], [-7.25, 2.82, 12.52], [-7.53, 1.2, 12.9], [-7.5, 0.0, 13.04], [-2.69, -1.2, 13.18], [-4.83, 4.15, 13.57], [-5.57, -3.17, 13.72], [-5.57, 3.8, 15.09], [-7.25, 4.15, 15.24], [-5.11, -1.2, 15.62], [-5.08, 0.0, 15.77], [-5.11, 1.2, 15.91], [-4.83, 2.82, 16.29], [-7.99, 3.17, 16.45], [-5.57, 3.17, 17.81], [-7.25, 2.82, 17.96], [-7.53, 1.2, 18.35], [-7.5, 0.0, 18.49], [-2.69, -1.2, 18.63], [-4.83, 4.15, 19.01], [-5.57, -3.17, 19.17], [-5.56, 3.81, 20.56], [-7.25, 4.14, 20.69], [-5.1, -1.22, 21.11], [-5.11, -0.02, 21.14], [-5.19, 1.18, 21.17], [-4.86, 2.74, 21.72], [-7.99, 3.15, 21.9], [-5.57, 2.95, 23.31], [-7.27, 2.62, 23.38], [-7.54, 0.92, 23.35], [-7.4, -0.27, 23.47], [-4.35, 5.34, 23.79], [-4.5, 3.77, 24.45], [-8.16, 3.35, 24.69], [-12.82, -4.29, 6.99], [-2.22, 2.33, 7.49], [-2.95, 0.84, 7.42], [-2.7, -0.37, 7.45], [-12.24, -1.54, 7.48], [-12.11, -3.18, 8.01], [-3.17, 3.5, 8.28], [-12.83, -3.23, 9.62], [-2.42, 4.1, 9.74], [-2.69, 5.76, 9.93], [-0.22, -0.04, 10.23], [-12.32, -5.84, 10.51], [-12.08, -4.18, 10.85], [-3.16, 3.19, 11.01], [-12.82, -3.8, 12.36], [-2.41, 2.82, 12.52], [-2.69, 1.2, 12.9], [-2.66, 0.0, 13.04], [-12.36, -1.2, 13.18], [-12.08, -2.82, 13.57], [-3.15, 3.8, 13.72], [-12.82, -3.17, 15.09], [-2.41, 4.15, 15.24], [-2.69, 5.77, 15.62], [-0.24, 0.0, 15.77], [-12.36, -5.77, 15.91], [-12.08, -4.15, 16.29], [-3.15, 3.17, 16.45], [-12.82, -3.8, 17.81], [-2.41, 2.82, 17.96], [-2.69, 1.2, 18.35], [-2.66, 0.0, 18.49], [-12.36, -1.2, 18.63], [-12.08, -2.82, 19.01], [-3.15, 3.8, 19.17], [-12.83, -3.2, 20.52], [-2.42, 4.07, 20.71], [-2.7, 5.67, 21.17], [-0.21, -0.1, 21.05], [-12.3, -5.87, 20.93], [-12.06, -4.32, 21.58], [-3.17, 3.02, 21.88], [-12.78, -4.16, 23.13], [-2.34, 2.33, 23.25], [-2.54, 0.63, 23.18], [-2.24, -0.49, 23.5], [-11.88, -1.55, 23.94], [-12.06, -3.19, 24.42], [-3.01, 2.97, 24.71], [-7.99, -4.29, 6.99], [-9.48, -4.64, 7.49], [-12.62, 0.84, 7.42], [-12.38, -0.37, 7.45], [-7.4, -1.54, 7.48], [-7.27, -3.18, 8.01], [-10.42, -3.47, 8.28], [-7.99, -3.23, 9.62], [-9.67, -2.87, 9.74], [-9.94, -1.2, 9.93], [-9.89, -0.04, 10.23], [-9.9, 1.13, 10.51], [-9.67, 2.79, 10.85], [-10.42, -3.78, 11.01], [-7.99, -3.8, 12.36], [-9.66, -4.15, 12.52], [-12.36, 1.2, 12.9], [-12.33, 0.0, 13.04], [-7.53, -1.2, 13.18], [-7.25, -2.82, 13.57], [-10.41, -3.17, 13.72], [-7.99, -3.17, 15.09], [-9.66, -2.82, 15.24], [-9.94, -1.2, 15.62], [-9.91, 0.0, 15.77], [-9.94, 1.2, 15.91], [-7.25, -4.15, 16.29], [-10.41, -3.8, 16.45], [-7.99, -3.8, 17.81], [-9.66, -4.15, 17.96], [-12.36, 1.2, 18.35], [-12.33, 0.0, 18.49], [-7.53, -1.2, 18.63], [-7.25, -2.82, 19.01], [-10.41, -3.17, 19.17], [-7.98, -3.19, 20.53], [-9.66, -2.88, 20.69], [-9.96, -1.28, 21.17], [-9.86, -0.08, 21.1], [-9.81, 1.12, 21.02], [-9.64, 2.69, 21.62], [-10.4, -3.96, 21.8], [-8.02, -4.13, 23.16], [-9.68, -4.55, 23.25], [-12.31, 0.74, 23.29], [-12.11, -0.41, 23.63], [-7.29, -1.47, 23.57], [-7.28, -3.02, 24.24], [-10.43, -3.8, 24.6], [-9.85, -0.7, 48.18], [-7.61, 0.33, 49.04], [-6.68, -0.39, 46.63], [-6.61, -3.03, 46.46], [-10.26, -0.42, 44.26], [-7.79, 0.43, 44.32], [-6.65, -0.4, 42.07], [-6.6, -3.03, 42.07], [-10.28, -0.4, 39.84], [-7.81, 0.45, 39.84], [-6.65, -0.4, 37.61], [-6.6, -3.03, 37.61], [-10.28, -0.4, 35.38], [-7.81, 0.45, 35.38], [-6.65, -0.4, 33.15], [-6.6, -3.03, 33.15], [-10.3, -0.46, 30.92], [-7.86, 0.46, 31.0], [-6.68, -0.42, 28.85], [-6.58, -3.05, 28.68], [-9.65, -0.48, 26.8], [-7.29, 0.45, 26.49], [-7.43, 2.79, 48.18], [-5.19, 3.81, 49.04], [-4.27, 3.09, 46.63], [-4.2, 0.45, 46.46], [-7.84, 3.06, 44.26], [-5.37, 3.92, 44.32], [-4.23, 3.08, 42.07], [-4.18, 0.45, 42.07], [-7.86, 3.08, 39.84], [-5.39, 3.94, 39.84], [-4.23, 3.08, 37.61], [-4.18, 0.45, 37.61], [-7.86, 3.08, 35.38], [-5.39, 3.94, 35.38], [-4.23, 3.08, 33.15], [-4.18, 0.45, 33.15], [-7.87, 3.08, 30.93], [-5.42, 3.99, 30.99], [-4.19, 3.17, 28.83], [-4.23, 0.55, 28.87], [-7.79, 3.01, 26.47], [-5.49, 4.14, 26.75], [-2.59, -0.7, 48.18], [-0.36, 0.33, 49.04], [-13.94, -0.39, 46.63], [-1.78, 3.94, 46.46], [-3.01, -0.42, 44.26], [-0.53, 0.43, 44.32], [-13.9, -0.4, 42.07], [-1.76, 3.94, 42.07], [-3.02, -0.4, 39.84], [-0.55, 0.45, 39.84], [-13.9, -0.4, 37.61], [-1.76, 3.94, 37.61], [-3.02, -0.4, 35.38], [-0.55, 0.45, 35.38], [-13.9, -0.4, 33.15], [-1.76, 3.94, 33.15], [-2.95, -0.36, 30.99], [-0.48, 0.49, 30.9], [-14.06, -0.3, 28.52], [-1.75, 4.02, 28.55], [-2.56, -0.31, 27.07], [-0.37, 0.61, 26.18], [-12.26, -4.18, 48.18], [-10.03, -3.16, 49.04], [-9.1, -3.88, 46.63], [-11.45, 0.45, 46.46], [-12.68, -3.9, 44.26], [-10.2, -3.05, 44.32], [-9.07, -3.89, 42.07], [-11.43, 0.45, 42.07], [-12.7, -3.89, 39.84], [-10.22, -3.03, 39.84], [-9.07, -3.89, 37.61], [-11.43, 0.45, 37.61], [-12.7, -3.89, 35.38], [-10.22, -3.03, 35.38], [-9.07, -3.89, 33.15], [-11.43, 0.45, 33.15], [-12.74, -3.85, 30.84], [-10.22, -3.1, 30.84], [-8.99, -4.06, 28.63], [-11.44, 0.28, 28.6], [-1.62, 3.06, 26.02], [-9.23, -3.05, 26.08]], "largest_force_eV_per_A": 0.018}, "run_times": ["structure search with the learned potential PET-MAD and D3 (235 atoms): 588 s on 16 vCPUs (Intel Xeon).", "r²SCAN+rVV10 potentials and edges of a bulk crystal in our DFT code, 2 runs (2 to 14 atoms): 5 to 8 s each on 16 vCPUs (AMD EPYC).", "HSE06 band edges of a bulk crystal in our DFT code, 2 runs (2 to 14 atoms): 15 to 16 s each on 16 vCPUs (AMD EPYC).", "r²SCAN+rVV10 relaxation of a slab in our DFT code, 3 runs (88 to 235 atoms): 54 to 643 s each on 16 vCPUs (AMD EPYC).", "r²SCAN+rVV10 single point of a slab in our DFT code, 3 runs (88 to 235 atoms): 55 to 333 s each on 16 vCPUs (AMD EPYC)."]}